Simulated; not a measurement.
{"formula": "Gd2H4Se", "space_group": "R-3m", "property": "effective masses", "method": {"name": "r²SCAN without spin–orbit coupling or phonons, as the bare bands' conductivity masses, averaged over each edge's carriers at 300 K", "program": "The DFT code and BoltzTraP2 26.3.1", "known_error": "We have no test on magnets, whose masses depend strongly on the functional."}, "notes": ["A carrier's mass is the harmonic mean over directions.", "The distance to the next band is the least at one k-point, among the states within 0.1 eV of the edge.", "The masses are averaged over magnetic domains.", "Spin–orbit coupling on its heavy atoms can change the masses markedly.", "The moments are held in their order, which a real crystal may have lost at 300 K. Another order, even of nearly the same energy, can halve or double a heavy mass.", "The remaining notes are on the crystal's structure and ground state.", "The gap in r²SCAN is typically 20 to 30% too narrow, by our tests.", "r²SCAN can choose the wrong magnetic order, or give one to a crystal that really has none."], "structure": {"cell": {"a": 3.814, "c": 21.715}, "sites": [["Gd", "6c", 0, 0, 0.2415], ["H", "6c", 0, 0, 0.1373], ["H", "6c", 0, 0, 0.434], ["Se", "3a", 0, 0, 0]], "relaxed_in": "r²SCAN", "starting_structure": "a guess, made by putting other elements into another crystal's structure, and relaxing or resizing it with learned potentials"}, "values": {"electron_mass_mₑ": 1.8, "electron_masses_by_direction_mₑ": {"in the ab plane": 1.9, "along c": 1.7}, "electron_density_of_states_mass_mₑ": 4.4, "effective_density_of_conduction_states_at_300_K_per_cm3": 2.3e+20, "distance_to_the_next_conduction_band_of_its_spin_eV": 0.02, "hole_mass_mₑ": 0.27, "hole_masses_by_direction_mₑ": {"in the ab plane": 0.18, "along c": 3.3}, "hole_density_of_states_mass_mₑ": 0.42, "effective_density_of_valence_states_at_300_K_per_cm3": 6.9e+18, "distance_to_the_next_valence_band_of_its_spin_eV": 1.23}, "ground_state": {"method": "r²SCAN", "program": "dft", "energy_above_hull_meV_per_atom": 0, "magnetic_order": "antiferromagnetic"}, "notes_on_the_results": {"notes": ["The magnetic cell is twice as large as the crystal's primitive cell. That folds the bands, so the next band can be the same one, brought from another wavevector."]}, "run_times": {"this_property": ["r²SCAN single point with band energies, 6 runs (14 atoms, 200 k-points, spin-polarised): from 11 s (bands at 1 k-point) to 30 s (bands at 320 k-points) on 16 vCPUs (AMD EPYC), summing to 2.2 min.", "BoltzTraP2, band interpolation and Boltzmann transport (14 atoms, 18 bands, 595 irreducible k-points): 12 s on 4 vCPUs (Intel Xeon).", "Together these used 36 vCPU-minutes."]}}